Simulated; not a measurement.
{"material": "Cm ScAl₃N₄(010) [wurtzite (11-20)] on Pnma LaYO₃(110)", "family": "junctions of semiconductors and insulators", "design": {"substrate": "LaYO3", "film": "ScAl3N4", "fit": 1}, "method": "One abrupt interface between two stoichiometric slabs in vacuum, at 0 K, with the film strained to the substrate. Indices are on the axes of each space group's standard setting. Each crystal was relaxed beforehand in r²SCAN+rVV10 in VASP. The learned potential PET-MAD ranked its faces and endings, and with D3 chose the arrangement, and but for magnetic metals and some other magnets set the film's thinning and inner displacements and each slab's far face, which DFT holds as they are. r²SCAN+rVV10 in our DFT code (PAW, 480 eV, dipole correction) relaxed up to 6 Å on each side of the interface, and the same atoms of each slab alone, for up to three pairs of endings. The values are those of the pair with the highest work of separation less the cost of its two cuts, which is the potential's less what the bare slabs gain in DFT. Band edges are those of the unstrained bulk crystals in HSE06, plus any spin–orbit shift from r²SCAN in VASP, lined up by the atoms' potentials in each slab's middle, and followed to the interface along any field there.", "check_against_measurements": {"summary": "The valence offsets were compared with published measurements on 103 pairs, whatever face was measured, and the conduction offsets on 40, many of them derived from measured gaps. They were 0.91 and 0.93 eV off (root mean square). Half of the valence offsets were within 0.38 eV, but 19 missed by over 1 eV, and the worst by 3.9 eV. Sorted afterwards, those with a face that is said to be made neutral by a partly filled plane, or with a warning of a field, did no better than predicting no change, and those with a gap of over 6 eV were about 1.2 eV off. The work and the dipole are unchecked. About a fifth of the library was added after this comparison: most of its magnets, ordered alloys and semimetals, every crystal of over 24 atoms, and those with Pr, Nd or a noble gas.", "properties": {"valence offset": {"bar": "missed, with a mean error in a change of 0.92 eV, against a bar of 0.35 and 1.76 for predicting no change", "least_change_taken_as_resolved": "0.95 eV"}, "conduction offset": {"bar": "missed, with a mean error in a change of 0.70 eV, against a bar of 0.35 and 1.42 for predicting no change", "least_change_taken_as_resolved": "0.95 eV"}}}, "known_limit": "Our DFT code often warns that a k-mesh, which is shifted off Γ, lacks the crystal's symmetry. For 107 bulk crystals with that warning, the HSE06 gaps were within 0.1 eV of VASP's. Its effect on the slabs is untested.", "warnings": ["ScAl₃N₄ is a small ordered cell, which stands for a crystal whose mixed atoms are usually disordered. Its gap and band edges may differ from a random one's by a few tenths of an eV.", "Nothing tests how far the two crystals would react in time, or whether this interface could be grown. Other faces, endings or oxygen contents can give very different values."], "caution": "Some of these results are doubtful; see the notes after them.", "substrate": {"formula": "LaYO3", "space_group": "Pnma", "lattice_lengths_A": [6.075, 8.487, 5.868], "face": "(110)", "cells_in_the_ending": 1, "outer_planes_before_relaxing": "La, O₂ at 0.4 Å, O at 0.9 Å, Y₂ at 1.5 Å (the cut goes through a plane of LaO₃, and leaves it partly filled, with O₂)", "on_the_relaxed_bare_face": "each element's outermost atom lies at a depth of 0.0 Å for La, 0.2 Å for O and 1.3 Å for Y", "hse06_gap_eV": 6.36, "r2scan_rvv10_gap_without_spin_orbit_coupling_eV": 4.99, "spin_orbit_coupling_included": true, "bare_ionisation_energy_eV": 5.27, "bare_electron_affinity_eV": -1.08}, "film": {"formula": "ScAl3N4", "space_group": "Cm", "lattice_lengths_A": [11.554, 3.202, 5.592], "face": "(010)", "cells_in_the_ending": 1, "outer_planes_before_relaxing": "ScAl₃N₄, ScAl₃N₄ at 1.6 Å", "on_the_relaxed_bare_face": "each element's outermost atom lies at a depth of 0.0 Å for Sc, 0.1 Å for N and 0.5 Å for Al", "note": "The lattice lengths are the unstrained crystal's, and the bare levels the strained film's.", "hse06_gap_eV": 5.04, "r2scan_rvv10_gap_without_spin_orbit_coupling_eV": 4.23, "spin_orbit_coupling_included": false, "bare_ionisation_energy_eV": 6.13, "bare_electron_affinity_eV": 1.09}, "fit": "1 cell of ScAl₃N₄(010) on 1 of LaYO₃(110), with [001] along [001], in 61.2 Å² and 176 atoms; the film is strained by +4.9% and +3.2% in the plane and −2.2% along its normal", "values": {"valence_offset_eV": 0.71, "conduction_offset_eV": -0.61, "work_of_separation_J_per_m2": 2.26, "shortest_distance_across_A": 1.78, "interface_dipole_eV": 1.56, "alignment": "straddling (type I), with the lower conduction edge in ScAl₃N₄ and the higher valence edge in ScAl₃N₄"}, "standard_errors": {}, "definitions": {"valence_offset_eV": "The film's valence edge less the substrate's.", "conduction_offset_eV": "The film's conduction edge less the substrate's.", "work_of_separation_J_per_m2": "The energy to part the interface into two relaxed slabs, with the film still strained.", "shortest_distance_across_A": "The shortest distance between an atom of the substrate and one of the film.", "interface_dipole_eV": "How far joining raises the film's levels against the substrate's, from where a common vacuum level puts them."}, "search": ["the learned potential PET-MAD, with D3's dispersion, relaxed 32 placings, and has a work of separation of 2.38 J/m² for this one", "LaYO₃ ends, before relaxing and in one cell of its face, in La, O₂ at 0.4 Å, O at 0.9 Å, Y₂ at 1.5 Å (the cut goes through a plane of LaO₃, and leaves it partly filled, with O₂)", "ScAl₃N₄ ends, before relaxing and in one cell of its face, in ScAl₃N₄, ScAl₃N₄ at 1.6 Å", "ScAl₃N₄'s indices are on its ordered cell's axes, and its (010) is the (11-20) face of its parent wurtzite"], "other_endings": [], "bonding": "shortest distance across 1.78 Å (Al–O, the film's atom first); contacts within 1.17 times their covalent radii and 0.7 Å of both atoms' shortest: Al–O 3.3 per nm² at 1.78–1.81 Å, Sc–O 1.6 per nm² at 2.01 Å, N–La 1.6 per nm² at 2.38 Å, N–Y 4.9 per nm² at 2.42–2.85 Å, Al–Y 1.6 per nm² at 3.11 Å", "structure": {"cell_A": [[5.868, 0.0, 0.0], [0.0, 10.437, 0.0], [0.0, 0.0, 51.84]], "symbols": "La O O O Y Y O O La O O La O O Y Y O O La O O La O O Y Y O O La O O La O O Y Y O O La O O La O O Y Y O O La O O La O O Y Y O O La O O La O O Y Y O O La O O La O O Y Y O O O La Sc Al Al Al N N N N Sc Al Al Al N N N N Sc Al Al Al N N N N Sc Al Al Al N N N N Sc Al Al Al N N N N Sc Al Al Al N N N N Sc Al Al Al N N N N Sc Al Al Al N N N N Sc Al Al Al N N N N Sc Al Al Al N N N N Sc Al Al Al N N N N Sc Al Al Al N N N N", "substrate_atoms": 80, "positions_from_the_learned_potential_A": [[0.0, 0.41, 6.78], [0.98, 8.81, 7.1], [3.73, 0.08, 7.18], [5.11, 2.58, 7.46], [3.12, 2.03, 8.15], [0.06, 7.21, 8.19], [1.22, 0.8, 8.7], [2.2, 3.8, 9.04], [2.73, 9.2, 8.93], [4.95, 5.61, 9.35], [1.75, 7.03, 9.41], [0.0, 3.44, 9.51], [5.05, 8.65, 9.52], [4.03, 1.31, 9.94], [5.86, 0.15, 10.57], [2.99, 5.4, 10.4], [1.8, 9.46, 11.13], [0.74, 2.08, 11.48], [0.1, 7.22, 11.53], [4.04, 3.84, 11.7], [1.2, 5.17, 11.83], [3.01, 1.76, 12.02], [3.7, 6.89, 12.04], [4.74, 10.0, 12.36], [2.93, 8.84, 12.98], [0.0, 3.62, 12.98], [1.13, 7.68, 13.59], [2.17, 0.34, 13.92], [2.84, 5.52, 13.97], [4.74, 2.06, 14.15], [1.81, 3.41, 14.28], [5.77, 10.39, 14.46], [5.1, 5.13, 14.51], [4.06, 8.23, 14.83], [0.0, 7.07, 15.45], [2.93, 1.85, 15.45], [1.81, 5.91, 16.06], [0.76, 9.01, 16.39], [0.09, 3.75, 16.44], [4.06, 0.29, 16.62], [1.13, 1.64, 16.75], [3.03, 8.62, 16.93], [3.7, 3.37, 16.98], [4.74, 6.47, 17.3], [2.93, 5.3, 17.92], [0.0, 0.08, 17.92], [1.13, 4.14, 18.53], [2.17, 7.24, 18.85], [2.84, 1.99, 18.9], [4.74, 8.96, 19.09], [1.81, 10.31, 19.22], [5.77, 6.85, 19.4], [5.1, 1.6, 19.45], [4.06, 4.7, 19.77], [0.0, 3.54, 20.39], [2.93, 8.75, 20.39], [1.72, 2.23, 20.93], [0.8, 5.48, 21.42], [0.15, 0.23, 21.37], [4.17, 7.25, 21.57], [1.17, 8.6, 21.77], [3.08, 5.19, 22.03], [3.74, 10.29, 21.79], [4.73, 3.04, 22.23], [2.99, 1.78, 22.64], [0.08, 7.01, 23.01], [1.22, 0.57, 23.54], [2.11, 3.46, 23.77], [2.89, 9.09, 23.74], [4.72, 5.41, 23.99], [2.09, 6.84, 24.04], [5.78, 3.37, 24.31], [4.95, 8.37, 24.59], [4.22, 1.06, 24.43], [0.01, 10.22, 25.41], [3.43, 6.12, 25.61], [2.23, 9.86, 25.91], [0.28, 1.91, 26.29], [2.63, 4.31, 26.41], [2.61, 1.98, 25.9], [0.53, 4.26, 45.06], [2.29, 6.66, 44.49], [0.81, 9.31, 44.59], [2.23, 1.51, 44.56], [2.41, 4.88, 44.74], [0.68, 7.49, 44.68], [2.34, 10.19, 44.94], [0.62, 2.32, 44.67], [3.53, 9.48, 43.46], [5.45, 1.59, 43.31], [3.48, 4.2, 43.36], [5.4, 6.81, 43.32], [5.56, 10.08, 43.32], [3.52, 2.18, 43.31], [5.26, 4.9, 43.45], [3.52, 7.36, 43.28], [0.56, 4.22, 41.83], [2.55, 6.73, 41.69], [0.62, 9.41, 41.73], [2.49, 1.58, 41.7], [2.61, 4.8, 41.73], [0.6, 7.38, 41.73], [2.4, 10.1, 41.8], [0.58, 2.11, 41.71], [3.53, 9.43, 40.19], [5.5, 1.51, 40.19], [3.55, 4.18, 40.19], [5.45, 6.79, 40.19], [5.57, 10.0, 40.19], [3.56, 2.15, 40.19], [5.32, 4.88, 40.19], [3.53, 7.31, 40.19], [0.59, 4.21, 38.63], [2.56, 6.73, 38.63], [0.62, 9.4, 38.63], [2.52, 1.57, 38.63], [2.64, 4.78, 38.63], [0.62, 7.37, 38.63], [2.39, 10.1, 38.63], [0.6, 2.09, 38.63], [3.53, 9.43, 37.06], [5.5, 1.51, 37.06], [3.55, 4.18, 37.06], [5.45, 6.79, 37.06], [5.57, 10.0, 37.06], [3.56, 2.15, 37.06], [5.32, 4.88, 37.06], [3.53, 7.31, 37.06], [0.59, 4.21, 35.5], [2.56, 6.73, 35.5], [0.62, 9.4, 35.5], [2.52, 1.57, 35.49], [2.64, 4.78, 35.5], [0.62, 7.37, 35.5], [2.39, 10.1, 35.5], [0.6, 2.09, 35.5], [3.53, 9.43, 33.93], [5.5, 1.51, 33.93], [3.55, 4.18, 33.93], [5.45, 6.79, 33.93], [5.57, 10.0, 33.93], [3.56, 2.15, 33.93], [5.32, 4.88, 33.93], [3.53, 7.31, 33.93], [0.59, 4.22, 32.32], [2.56, 6.73, 32.39], [0.61, 9.41, 32.36], [2.51, 1.57, 32.41], [2.62, 4.8, 32.39], [0.61, 7.37, 32.37], [2.38, 10.09, 32.35], [0.6, 2.1, 32.39], [3.49, 9.45, 30.74], [5.48, 1.53, 30.86], [3.53, 4.18, 30.85], [5.41, 6.8, 30.87], [5.53, 10.03, 30.82], [3.54, 2.15, 30.89], [5.32, 4.88, 30.7], [3.5, 7.33, 30.82], [0.56, 4.22, 29.03], [2.48, 6.74, 29.27], [0.5, 9.45, 29.19], [2.51, 1.57, 29.35], [2.56, 4.83, 29.33], [0.56, 7.42, 29.26], [2.3, 10.11, 29.15], [0.63, 2.11, 29.3], [3.32, 9.35, 27.53], [5.4, 1.49, 27.89], [3.59, 4.15, 27.91], [5.16, 6.71, 28.09], [5.3, 10.04, 27.72], [3.68, 2.25, 28.01], [5.22, 5.0, 27.5], [3.46, 7.31, 27.73]], "relaxed_positions_A": [[0.0, 0.41, 6.78], [0.98, 8.81, 7.1], [3.73, 0.08, 7.18], [5.11, 2.58, 7.46], [3.12, 2.03, 8.15], [0.06, 7.21, 8.19], [1.22, 0.8, 8.7], [2.2, 3.8, 9.04], [2.73, 9.2, 8.93], [4.95, 5.61, 9.35], [1.75, 7.03, 9.41], [0.0, 3.44, 9.51], [5.05, 8.65, 9.52], [4.03, 1.31, 9.94], [5.86, 0.15, 10.57], [2.99, 5.4, 10.4], [1.8, 9.46, 11.13], [0.74, 2.08, 11.48], [0.1, 7.22, 11.53], [4.04, 3.84, 11.7], [1.2, 5.17, 11.83], [3.01, 1.76, 12.02], [3.7, 6.89, 12.04], [4.74, 10.0, 12.36], [2.93, 8.84, 12.98], [0.0, 3.62, 12.98], [1.13, 7.68, 13.59], [2.17, 0.34, 13.92], [2.84, 5.52, 13.97], [4.74, 2.06, 14.15], [1.81, 3.41, 14.28], [5.77, 10.39, 14.46], [5.1, 5.13, 14.51], [4.06, 8.23, 14.83], [0.0, 7.07, 15.45], [2.93, 1.85, 15.45], [1.81, 5.91, 16.06], [0.76, 9.01, 16.39], [0.09, 3.75, 16.44], [4.06, 0.29, 16.62], [1.13, 1.64, 16.75], [3.03, 8.62, 16.93], [3.7, 3.37, 16.98], [4.74, 6.47, 17.3], [2.93, 5.3, 17.92], [0.0, 0.08, 17.92], [1.13, 4.14, 18.53], [2.17, 7.24, 18.85], [2.84, 1.99, 18.9], [4.74, 8.96, 19.09], [1.81, 10.31, 19.22], [5.77, 6.85, 19.4], [5.1, 1.6, 19.45], [4.06, 4.7, 19.77], [0.0, 3.54, 20.39], [2.93, 8.75, 20.39], [1.73, 2.26, 20.94], [0.78, 5.46, 21.44], [0.14, 0.22, 21.37], [4.16, 7.26, 21.6], [1.16, 8.58, 21.76], [3.07, 5.18, 22.03], [3.73, 10.29, 21.79], [4.74, 3.0, 22.22], [2.98, 1.78, 22.65], [0.07, 7.0, 23.02], [1.22, 0.59, 23.55], [2.15, 3.46, 23.8], [2.9, 9.07, 23.73], [4.71, 5.38, 24.01], [2.08, 6.82, 24.03], [5.78, 3.35, 24.29], [4.96, 8.36, 24.6], [4.21, 1.04, 24.44], [0.02, 10.22, 25.4], [3.4, 6.1, 25.62], [2.22, 9.85, 25.92], [0.27, 1.91, 26.31], [2.6, 4.32, 26.46], [2.62, 1.98, 25.92], [0.55, 4.24, 45.09], [2.31, 6.65, 44.52], [0.83, 9.29, 44.62], [2.25, 1.5, 44.58], [2.43, 4.86, 44.77], [0.7, 7.48, 44.71], [2.36, 10.18, 44.97], [0.64, 2.3, 44.7], [3.55, 9.47, 43.49], [5.47, 1.57, 43.34], [3.5, 4.19, 43.38], [5.42, 6.79, 43.35], [5.58, 10.06, 43.34], [3.54, 2.16, 43.34], [5.28, 4.89, 43.47], [3.54, 7.34, 43.31], [0.59, 4.21, 41.86], [2.57, 6.72, 41.72], [0.64, 9.39, 41.76], [2.51, 1.57, 41.73], [2.63, 4.78, 41.76], [0.62, 7.36, 41.76], [2.42, 10.08, 41.83], [0.6, 2.09, 41.74], [3.55, 9.41, 40.22], [5.52, 1.49, 40.22], [3.58, 4.17, 40.22], [5.47, 6.77, 40.22], [5.59, 9.99, 40.22], [3.58, 2.14, 40.22], [5.34, 4.87, 40.22], [3.55, 7.29, 40.22], [0.61, 4.19, 38.65], [2.59, 6.71, 38.65], [0.64, 9.39, 38.65], [2.54, 1.56, 38.65], [2.66, 4.77, 38.65], [0.64, 7.36, 38.65], [2.41, 10.09, 38.65], [0.62, 2.07, 38.65], [3.55, 9.41, 37.09], [5.52, 1.49, 37.09], [3.58, 4.17, 37.09], [5.47, 6.77, 37.09], [5.59, 9.99, 37.09], [3.58, 2.14, 37.09], [5.34, 4.87, 37.09], [3.55, 7.29, 37.09], [0.61, 4.19, 35.52], [2.59, 6.71, 35.52], [0.64, 9.39, 35.52], [2.54, 1.56, 35.52], [2.66, 4.77, 35.52], [0.64, 7.36, 35.52], [2.41, 10.09, 35.52], [0.62, 2.07, 35.52], [3.55, 9.41, 33.96], [5.52, 1.49, 33.96], [3.58, 4.17, 33.96], [5.47, 6.77, 33.96], [5.59, 9.99, 33.96], [3.58, 2.14, 33.96], [5.34, 4.87, 33.96], [3.55, 7.29, 33.96], [0.6, 4.21, 32.33], [2.58, 6.72, 32.41], [0.62, 9.39, 32.38], [2.53, 1.55, 32.43], [2.64, 4.79, 32.42], [0.63, 7.35, 32.39], [2.41, 10.07, 32.37], [0.62, 2.1, 32.42], [3.5, 9.45, 30.75], [5.51, 1.52, 30.88], [3.54, 4.16, 30.87], [5.42, 6.78, 30.89], [5.55, 10.02, 30.84], [3.56, 2.14, 30.91], [5.34, 4.86, 30.72], [3.52, 7.32, 30.84], [0.58, 4.22, 29.02], [2.49, 6.74, 29.3], [0.5, 9.44, 29.2], [2.52, 1.57, 29.37], [2.57, 4.82, 29.37], [0.57, 7.41, 29.28], [2.3, 10.1, 29.17], [0.64, 2.11, 29.32], [3.32, 9.35, 27.53], [5.4, 1.49, 27.91], [3.58, 4.15, 27.93], [5.16, 6.72, 28.1], [5.3, 10.04, 27.74], [3.69, 2.26, 28.03], [5.21, 5.0, 27.52], [3.46, 7.31, 27.76]], "largest_force_eV_per_A": 0.03}, "notes_on_the_results": {"warnings": ["LaYO₃'s bare levels, and so the dipole, are those of its partly filled plane, and may be far from a real surface's. So may the line-up, where the crystals hardly bond.", "In the slab of ScAl₃N₄, the elements' potentials have shifted from the bulk's by amounts that differ by 0.43 eV, and their mean places its edges.", "The joined cell has rearranged, moving an atom of O in LaYO₃ by 1.6 Å, and another search could end elsewhere."]}, "run_times": ["structure search with the learned potential PET-MAD and D3 (176 atoms): 594 s on 16 vCPUs (AMD EPYC).", "r²SCAN+rVV10 potentials and edges of a bulk crystal in our DFT code, 2 runs (8 to 20 atoms): 4 to 8 s each on 16 vCPUs (AMD EPYC).", "HSE06 band edges of a bulk crystal in our DFT code (20 atoms): 29 s on 60 vCPUs (AMD EPYC).", "HSE06 band edges of a bulk crystal in our DFT code (8 atoms): 8 s on 16 vCPUs (AMD EPYC).", "r²SCAN+rVV10 relaxation of a slab in our DFT code, 3 runs (80 to 176 atoms): 109 to 696 s each on 16 vCPUs (AMD EPYC, Intel Xeon).", "r²SCAN+rVV10 single point of a slab in our DFT code, 3 runs (80 to 176 atoms): 33 to 176 s each on 16 vCPUs (AMD EPYC, Intel Xeon)."]}